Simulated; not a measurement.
{"material": "Fm-3m RaF₂(110) on F-43m BeSe(110)", "family": "junctions of semiconductors and insulators", "design": {"substrate": "BeSe", "film": "RaF2", "fit": 1}, "method": "One abrupt interface between two stoichiometric slabs in vacuum, at 0 K, with the film strained to the substrate. Indices are on the axes of each space group's standard setting. Each crystal was relaxed beforehand in r²SCAN+rVV10 in VASP. The learned potential PET-MAD ranked its faces and endings, and with D3 chose the arrangement, and but for magnetic metals and some other magnets set the film's thinning and inner displacements and each slab's far face, which DFT holds as they are. r²SCAN+rVV10 in our DFT code (PAW, 480 eV, dipole correction) relaxed up to 6 Å on each side of the interface, and the same atoms of each slab alone, for up to three pairs of endings. The values are those of the pair with the highest work of separation less the cost of its two cuts, which is the potential's less what the bare slabs gain in DFT. Band edges are those of the unstrained bulk crystals in HSE06, plus any spin–orbit shift from r²SCAN in VASP, lined up by the atoms' potentials in each slab's middle, and followed to the interface along any field there.", "check_against_measurements": {"summary": "The valence offsets were compared with published measurements on 103 pairs, whatever face was measured, and the conduction offsets on 40, many of them derived from measured gaps. They were 0.91 and 0.93 eV off (root mean square). Half of the valence offsets were within 0.38 eV, but 19 missed by over 1 eV, and the worst by 3.9 eV. Sorted afterwards, those with a face that is said to be made neutral by a partly filled plane, or with a warning of a field, did no better than predicting no change, and those with a gap of over 6 eV were about 1.2 eV off. The work and the dipole are unchecked. About a fifth of the library was added after this comparison: most of its magnets, ordered alloys and semimetals, every crystal of over 24 atoms, and those with Pr, Nd or a noble gas.", "properties": {"valence offset": {"bar": "missed, with a mean error in a change of 0.92 eV, against a bar of 0.35 and 1.76 for predicting no change", "least_change_taken_as_resolved": "0.95 eV"}, "conduction offset": {"bar": "missed, with a mean error in a change of 0.70 eV, against a bar of 0.35 and 1.42 for predicting no change", "least_change_taken_as_resolved": "0.95 eV"}}}, "known_limit": "Our DFT code often warns that a k-mesh, which is shifted off Γ, lacks the crystal's symmetry. For 107 bulk crystals with that warning, the HSE06 gaps were within 0.1 eV of VASP's. Its effect on the slabs is untested.", "warnings": ["Nothing tests how far the two crystals would react in time, or whether this interface could be grown. Other faces, endings or oxygen contents can give very different values."], "substrate": {"formula": "BeSe", "space_group": "F-43m", "lattice_lengths_A": [5.156, 5.156, 5.156], "face": "(110)", "cells_in_the_ending": 1, "outer_planes_before_relaxing": "BeSe, BeSe at 1.8 Å", "on_the_relaxed_bare_face": "each element's outermost atom lies at a depth of 0.0 Å for Se and 0.5 Å for Be", "hse06_gap_eV": 3.34, "r2scan_rvv10_gap_without_spin_orbit_coupling_eV": 3.06, "spin_orbit_coupling_included": true, "bare_ionisation_energy_eV": 6.39, "bare_electron_affinity_eV": 3.05}, "film": {"formula": "RaF2", "space_group": "Fm-3m", "lattice_lengths_A": [6.355, 6.355, 6.355], "face": "(110)", "cells_in_the_ending": 1, "outer_planes_before_relaxing": "RaF₂, RaF₂ at 2.2 Å", "on_the_relaxed_bare_face": "each element's outermost atom lies at a depth of 0.0 Å for F and 0.0 Å for Ra", "note": "The lattice lengths are the unstrained crystal's, and the bare levels the strained film's.", "hse06_gap_eV": 7.8, "r2scan_rvv10_gap_without_spin_orbit_coupling_eV": 6.5, "spin_orbit_coupling_included": true, "bare_ionisation_energy_eV": 7.78, "bare_electron_affinity_eV": -0.02}, "fit": "2 cells of RaF₂(110) on 3 of BeSe(110), with [001] along [1-1-2], in 56.4 Å² and 114 atoms; the film is strained by −0.6% and −0.6% in the plane and +0.7% along its normal", "values": {"valence_offset_eV": -1.59, "conduction_offset_eV": 2.88, "work_of_separation_J_per_m2": 0.18, "shortest_distance_across_A": 3.31, "interface_dipole_eV": -0.19, "alignment": "straddling (type I), with the lower conduction edge in BeSe and the higher valence edge in BeSe"}, "standard_errors": {}, "definitions": {"valence_offset_eV": "The film's valence edge less the substrate's.", "conduction_offset_eV": "The film's conduction edge less the substrate's.", "work_of_separation_J_per_m2": "The energy to part the interface into two relaxed slabs, with the film still strained.", "shortest_distance_across_A": "The shortest distance between an atom of the substrate and one of the film.", "interface_dipole_eV": "How far joining raises the film's levels against the substrate's, from where a common vacuum level puts them."}, "search": ["the learned potential PET-MAD, with D3's dispersion, relaxed 32 placings, and has a work of separation of 0.72 J/m² for this one", "BeSe ends, before relaxing and in one cell of its face, in BeSe, BeSe at 1.8 Å", "RaF₂ ends, before relaxing and in one cell of its face, in RaF₂, RaF₂ at 2.2 Å"], "other_endings": [], "bonding": "shortest distance across 3.31 Å (F–Se, the film's atom first); contacts within 1.17 times their covalent radii and 0.7 Å of both atoms' shortest: Ra–Se 3.5 per nm² at 3.67–3.69 Å", "structure": {"cell_A": [[3.645, 5.156, 0.0], [-7.291, 5.156, 0.0], [0.0, 0.0, 51.2]], "symbols": "Be Se Be Se Be Se Be Se Be Se Be Se Be Se Be Se Be Se Be Se Be Se Be Se Be Se Be Se Be Se Be Se Be Se Be Se Be Se Be Se Be Se Be Se Be Se Be Se Be Se Be Se Be Se Be Se Be Se Be Se Ra F F Ra F F Ra F F Ra F F Ra F F Ra F F Ra F F Ra F F Ra F F Ra F F Ra F F Ra F F Ra F F Ra F F Ra F F Ra F F Ra F F Ra F F", "substrate_atoms": 60, "positions_from_the_learned_potential_A": [[-1.82, 7.36, 7.21], [-3.64, 6.36, 6.66], [-3.64, 5.17, 8.54], [-5.47, 3.87, 8.6], [-1.82, 7.73, 10.43], [-3.64, 6.44, 10.41], [-3.65, 5.16, 12.23], [-5.47, 3.87, 12.23], [-1.82, 7.73, 14.05], [-3.65, 6.44, 14.05], [-3.65, 5.16, 15.88], [-5.47, 3.87, 15.88], [-1.82, 7.73, 17.7], [-3.65, 6.44, 17.7], [-3.65, 5.17, 19.49], [-5.47, 3.87, 19.55], [-1.83, 7.76, 21.37], [-3.65, 6.47, 21.37], [-3.66, 4.78, 22.65], [-1.83, 8.97, 23.33], [-5.47, 7.36, 7.21], [0.0, 1.21, 6.66], [0.0, 0.01, 8.54], [1.82, 3.87, 8.6], [-5.47, 7.73, 10.43], [0.0, 1.28, 10.41], [-7.29, 5.16, 12.23], [1.82, 3.87, 12.23], [1.82, 2.58, 14.05], [0.0, 1.29, 14.05], [0.0, 0.0, 15.88], [1.82, 3.87, 15.88], [-5.47, 7.73, 17.7], [0.0, 1.29, 17.7], [0.0, 0.0, 19.48], [1.82, 3.87, 19.53], [1.81, 2.59, 21.33], [-0.0, 1.31, 21.33], [-3.63, 10.0, 22.72], [1.82, 3.84, 23.24], [-1.82, 2.21, 7.21], [0.0, 6.36, 6.66], [0.0, 5.17, 8.54], [-1.82, 3.87, 8.6], [-1.82, 2.57, 10.43], [0.0, 6.44, 10.41], [0.0, 5.16, 12.23], [-1.82, 3.87, 12.23], [-1.82, 2.58, 14.05], [0.0, 6.44, 14.05], [0.0, 5.16, 15.88], [-1.82, 3.87, 15.88], [-1.82, 2.58, 17.7], [0.0, 6.44, 17.7], [0.0, 5.16, 19.47], [-1.82, 3.88, 19.53], [-1.82, 2.59, 21.32], [-0.0, 6.49, 21.31], [-0.01, 4.83, 22.63], [-1.82, 3.82, 23.23], [-3.62, 6.4, 44.54], [-4.58, 8.9, 44.43], [-6.29, 6.48, 44.42], [-3.63, 10.27, 42.34], [-4.51, 5.15, 42.27], [-2.74, 7.64, 42.27], [-3.63, 6.4, 39.94], [-4.54, 8.99, 39.94], [-6.37, 6.39, 39.94], [-3.63, 10.27, 37.67], [-4.54, 5.13, 37.67], [-2.73, 7.68, 37.67], [-3.63, 6.4, 35.41], [-4.54, 8.99, 35.41], [-6.37, 6.39, 35.41], [-3.63, 10.27, 33.15], [-4.54, 5.13, 33.15], [-2.73, 7.68, 33.15], [-3.63, 6.4, 30.76], [-4.53, 8.99, 30.89], [-6.37, 6.39, 30.91], [-3.59, 10.27, 28.44], [-4.53, 5.18, 28.55], [-2.76, 7.6, 28.5], [-3.61, 6.44, 26.0], [-4.63, 8.81, 26.59], [-6.29, 6.42, 26.38], [0.02, 3.82, 44.54], [-0.94, 6.32, 44.43], [-2.65, 3.9, 44.42], [0.02, 7.69, 42.34], [-0.87, 2.58, 42.27], [0.9, 5.07, 42.27], [0.01, 3.83, 39.94], [-0.89, 6.42, 39.94], [-2.73, 3.82, 39.94], [0.01, 7.69, 37.67], [-0.89, 2.55, 37.67], [0.92, 5.11, 37.67], [0.01, 3.83, 35.41], [-0.89, 6.42, 35.41], [-2.73, 3.82, 35.41], [0.01, 7.69, 33.15], [-0.89, 2.55, 33.15], [0.92, 5.11, 33.15], [0.02, 3.83, 30.82], [-0.9, 6.42, 30.91], [-2.73, 3.81, 30.88], [-0.02, 7.69, 28.43], [-0.88, 2.54, 28.62], [0.9, 5.09, 28.61], [-0.0, 3.78, 26.27], [-0.94, 6.33, 26.37], [-2.65, 4.05, 26.62]], "relaxed_positions_A": [[-1.82, 7.36, 7.21], [-3.64, 6.36, 6.66], [-3.64, 5.17, 8.54], [-5.47, 3.87, 8.6], [-1.82, 7.73, 10.43], [-3.64, 6.44, 10.41], [-3.65, 5.16, 12.23], [-5.47, 3.87, 12.23], [-1.82, 7.73, 14.05], [-3.65, 6.44, 14.05], [-3.65, 5.16, 15.88], [-5.47, 3.87, 15.88], [-1.82, 7.73, 17.7], [-3.65, 6.44, 17.7], [-3.65, 5.15, 19.51], [-5.47, 3.85, 19.54], [-1.83, 7.76, 21.43], [-3.65, 6.45, 21.34], [-3.66, 4.77, 22.72], [-1.83, 8.94, 23.32], [-5.47, 7.36, 7.21], [0.0, 1.21, 6.66], [0.0, 0.01, 8.54], [1.82, 3.87, 8.6], [-5.47, 7.73, 10.43], [0.0, 1.28, 10.41], [-7.29, 5.16, 12.23], [1.82, 3.87, 12.23], [1.82, 2.58, 14.05], [0.0, 1.29, 14.05], [0.0, 0.0, 15.88], [1.82, 3.87, 15.88], [-5.47, 7.73, 17.7], [0.0, 1.29, 17.7], [0.0, -0.0, 19.51], [1.82, 3.86, 19.52], [1.81, 2.59, 21.39], [0.0, 1.29, 21.35], [-3.63, 10.0, 22.82], [1.82, 3.81, 23.25], [-1.82, 2.21, 7.21], [0.0, 6.36, 6.66], [0.0, 5.17, 8.54], [-1.82, 3.87, 8.6], [-1.82, 2.57, 10.43], [0.0, 6.44, 10.41], [0.0, 5.16, 12.23], [-1.82, 3.87, 12.23], [-1.82, 2.58, 14.05], [0.0, 6.44, 14.05], [0.0, 5.16, 15.88], [-1.82, 3.87, 15.88], [-1.82, 2.58, 17.7], [0.0, 6.44, 17.7], [-0.0, 5.16, 19.5], [-1.82, 3.86, 19.52], [-1.81, 2.59, 21.39], [-0.0, 6.47, 21.32], [-0.0, 4.83, 22.71], [-1.82, 3.8, 23.25], [-3.61, 6.39, 44.47], [-4.58, 8.89, 44.36], [-6.29, 6.47, 44.34], [-3.62, 10.26, 42.27], [-4.5, 5.14, 42.2], [-2.74, 7.63, 42.2], [-3.62, 6.39, 39.87], [-4.53, 8.98, 39.86], [-6.37, 6.38, 39.87], [-3.62, 10.26, 37.6], [-4.53, 5.12, 37.6], [-2.72, 7.67, 37.6], [-3.62, 6.39, 35.34], [-4.53, 8.98, 35.34], [-6.37, 6.38, 35.34], [-3.62, 10.26, 33.08], [-4.53, 5.12, 33.08], [-2.72, 7.67, 33.08], [-3.62, 6.39, 30.82], [-4.52, 8.98, 30.8], [-6.36, 6.39, 30.82], [-3.61, 10.26, 28.5], [-4.52, 5.15, 28.53], [-2.72, 7.65, 28.53], [-3.61, 6.42, 26.37], [-4.6, 8.89, 26.44], [-6.31, 6.43, 26.27], [0.03, 3.81, 44.47], [-0.93, 6.31, 44.36], [-2.64, 3.89, 44.34], [0.03, 7.68, 42.27], [-0.86, 2.57, 42.2], [0.91, 5.06, 42.2], [0.02, 3.82, 39.87], [-0.89, 6.41, 39.86], [-2.72, 3.81, 39.87], [0.02, 7.68, 37.6], [-0.89, 2.54, 37.6], [0.92, 5.09, 37.6], [0.02, 3.82, 35.34], [-0.89, 6.41, 35.34], [-2.72, 3.81, 35.34], [0.02, 7.68, 33.08], [-0.89, 2.54, 33.08], [0.92, 5.09, 33.08], [0.02, 3.82, 30.84], [-0.89, 6.41, 30.82], [-2.73, 3.8, 30.8], [0.01, 7.68, 28.48], [-0.88, 2.52, 28.58], [0.92, 5.09, 28.58], [0.02, 3.79, 26.46], [-0.91, 6.31, 26.29], [-2.66, 3.94, 26.45]], "largest_force_eV_per_A": 0.054}, "run_times": ["structure search with the learned potential PET-MAD and D3 (114 atoms): 240 s on 16 vCPUs (AMD EPYC).", "r²SCAN+rVV10 potentials and edges of a bulk crystal in our DFT code (2 atoms): 5 s on 16 vCPUs (Intel Xeon).", "HSE06 band edges of a bulk crystal in our DFT code (2 atoms): 9 s on 16 vCPUs (AMD EPYC).", "r²SCAN+rVV10 potentials and edges of a bulk crystal in our DFT code (3 atoms): 5 s on 16 vCPUs (AMD EPYC).", "HSE06 band edges of a bulk crystal in our DFT code (3 atoms): 33 s on 16 vCPUs (AMD EPYC).", "r²SCAN+rVV10 relaxation of a slab in our DFT code, 2 runs (54 to 114 atoms): 430 to 3,293 s each on 16 vCPUs (Intel Xeon).", "r²SCAN+rVV10 single point of a slab in our DFT code, 2 runs (54 to 114 atoms): 144 to 821 s each on 16 vCPUs (AMD EPYC, Intel Xeon).", "r²SCAN+rVV10 relaxation of a slab in our DFT code (60 atoms): 37 s on 16 vCPUs (AMD EPYC).", "r²SCAN+rVV10 single point of a slab in our DFT code (60 atoms): 55 s on 16 vCPUs (AMD EPYC)."]}